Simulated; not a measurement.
{"material": "Fd-3m TiW(110) [bcc (110)] on F-43m BeSe(110)", "family": "metals on semiconductors and insulators", "design": {"substrate": "BeSe", "film": "TiW", "fit": 1}, "method": "One abrupt interface between two stoichiometric slabs in vacuum, at 0 K, with the film strained to the substrate. Indices are on the axes of each space group's standard setting. Each crystal was relaxed beforehand in r²SCAN+rVV10 in VASP. The learned potential PET-MAD ranked its faces and endings, and with D3 chose the arrangement, and but for magnetic metals and some other magnets set the film's thinning and inner displacements and each slab's far face, which DFT holds as they are. r²SCAN+rVV10 in our DFT code (PAW, 480 eV, dipole correction) relaxed up to 6 Å on each side of the interface, and the same atoms of each slab alone, for up to three pairs of endings. The values are those of the pair with the highest work of separation less the cost of its two cuts, which is the potential's less what the bare slabs gain in DFT. Band edges are those of the unstrained bulk crystals in HSE06, plus any spin–orbit shift from r²SCAN in VASP, lined up by the atoms' potentials in each slab's middle, and followed to the interface along any field there.", "check_against_measurements": {"summary": "The barriers were compared with published measurements on 249 pairs, whatever face was measured and with a pair's two barriers related by its measured gap, and were 0.45 eV off for electrons and 0.53 for holes (root mean square), with the largest misses on wide gaps. Their differences between two substrates under one metal beat predicting none, though for electrons only narrowly without the gaps of over 5 eV, but those between two metals on one substrate didn't: they were 0.44 eV off against 0.38, though 70% of those measured at 0.2 eV or more had the right sign. The works were compared with those of 62 pairs, mostly from liquid drops on ceramics or glass and then raised by 28% (the median by which the solid metals' calculated surface energies exceed their liquids' measured surface tensions), and were 0.76 J/m² too high on average, most of all on nitrides, SiC and diamond, and their differences were worse than predicting none (1.04 against 0.54 J/m²). The dipole is unchecked. Where two metals' barriers were calculated to differ by 0.65 eV or more, the measured difference was typically a third of that, so a ranking of metals is the calculation's, and may not hold in real contacts. The 25 electron barriers that were calculated at 0.6 eV or less, with 1.5 eV or more for holes, were 0.5 eV too low on average. About a fifth of the library was added after this comparison: most of its magnets, ordered alloys and semimetals, every crystal of over 24 atoms, and those with Pr, Nd or a noble gas. Eleven electron barriers with those metals, seven of them Cr's, were then 0.77 eV off, or 0.43 without Cr on BN, which was 2.2 eV too low. Three more were stopped unfinished.", "properties": {"electron barrier": {"bar": "missed, with an error in a change of substrate of 0.63 eV, against a bar of 0.40 and 1.31 for predicting no change", "least_change_taken_as_resolved": "0.65 eV"}, "hole barrier": {"bar": "missed, with an error in a change of substrate of 0.80 eV, against a bar of 0.40 and 1.71 for predicting no change", "least_change_taken_as_resolved": "0.8 eV"}}, "failed": {"a barrier's change between two metals on one substrate": "an error of 0.44 eV, against a bar of 0.40 and 0.38 for predicting no change", "work of separation": "an error in a change of 1.04 J/m², against a bar of 0.45 and 0.54 for predicting no change"}}, "known_limit": "Against measurements of liquid metals on crystals with a gap, this method's works of separation did worse than predicting no change. They are those of ideal, clean faces, and can be many times the measured ones, above all on diamond, SiC and nitrides. Our DFT code often warns that a k-mesh, which is shifted off Γ, lacks the crystal's symmetry. For 107 bulk crystals with that warning, the HSE06 gaps were within 0.1 eV of VASP's. Its effect on the slabs is untested.", "warnings": ["TiW is a small ordered cell, which stands for a crystal whose mixed atoms are usually disordered.", "Nothing tests how far the two crystals would react in time, or whether this interface could be grown. Other faces, endings or oxygen contents can give very different values."], "caution": "Some of these results are doubtful; see the notes after them.", "substrate": {"formula": "BeSe", "space_group": "F-43m", "lattice_lengths_A": [5.156, 5.156, 5.156], "face": "(110)", "cells_in_the_ending": 1, "outer_planes_before_relaxing": "BeSe, BeSe at 1.8 Å", "on_the_relaxed_bare_face": "each element's outermost atom lies at a depth of 0.0 Å for Se and 0.5 Å for Be", "hse06_gap_eV": 3.34, "r2scan_rvv10_gap_without_spin_orbit_coupling_eV": 3.06, "spin_orbit_coupling_included": true, "bare_ionisation_energy_eV": 6.39, "bare_electron_affinity_eV": 3.05}, "film": {"formula": "TiW", "space_group": "Fd-3m", "lattice_lengths_A": [6.341, 6.341, 6.341], "face": "(110)", "cells_in_the_ending": 1, "outer_planes_before_relaxing": "Ti₂W₂, Ti₂W₂ at 2.2 Å", "on_the_relaxed_bare_face": "each element's outermost atom lies at a depth of 0.0 Å for Ti and 0.2 Å for W", "note": "The lattice lengths are the unstrained crystal's, and the bare levels the strained film's.", "bare_work_function_eV": 4.65}, "fit": "2 cells of TiW(110) on 3 of BeSe(110), with [001] along [1-1-2], in 56.4 Å² and 108 atoms; the film is strained by −0.4% and −0.4% in the plane and +0.5% along its normal", "values": {"electron_barrier_eV": 1.18, "hole_barrier_eV": 2.15, "work_of_separation_J_per_m2": 1.98, "shortest_distance_across_A": 2.41, "interface_dipole_eV": 0.42}, "standard_errors": {}, "definitions": {"electron_barrier_eV": "The substrate's conduction edge less the Fermi level.", "hole_barrier_eV": "The Fermi level less the substrate's valence edge.", "work_of_separation_J_per_m2": "The energy to part the interface into two relaxed slabs, with the film still strained.", "shortest_distance_across_A": "The shortest distance between an atom of the substrate and one of the film.", "interface_dipole_eV": "How far joining raises the film's levels against the substrate's, from where a common vacuum level puts them."}, "search": ["the learned potential PET-MAD, with D3's dispersion, relaxed 32 placings, and has a work of separation of 2.18 J/m² for this one", "BeSe ends, before relaxing and in one cell of its face, in BeSe, BeSe at 1.8 Å", "TiW ends, before relaxing and in one cell of its face, in Ti₂W₂, Ti₂W₂ at 2.2 Å", "TiW's indices are on its ordered cell's axes, and its (110) is the (110) face of its parent bcc"], "other_endings": [], "bonding": "shortest distance across 2.41 Å (W–Be, the film's atom first); contacts within 1.17 times their covalent radii and 0.7 Å of both atoms' shortest: W–Be 8.9 per nm² at 2.41–2.60 Å, Ti–Be 7.1 per nm² at 2.46–2.99 Å, Ti–Se 10.6 per nm² at 2.53–2.93 Å, W–Se 7.1 per nm² at 2.56–2.65 Å", "structure": {"cell_A": [[3.645, 5.156, 0.0], [-7.291, 5.156, 0.0], [0.0, 0.0, 43.2]], "symbols": "Be Se Be Se Be Se Be Se Be Se Be Se Be Se Be Se Be Se Be Se Be Se Be Se Be Se Be Se Be Se Be Se Be Se Be Se Be Se Be Se Be Se Be Se Be Se Be Se Be Se Be Se Be Se Be Se Be Se Be Se Ti Ti W W Ti Ti W W Ti Ti W W Ti Ti W W Ti Ti W W Ti Ti W W Ti Ti W W Ti Ti W W Ti Ti W W Ti Ti W W Ti Ti W W Ti Ti W W", "substrate_atoms": 60, "positions_from_the_learned_potential_A": [[-1.82, 7.36, 7.24], [-3.64, 6.36, 6.7], [-3.64, 5.17, 8.57], [-5.47, 3.87, 8.64], [-1.82, 7.73, 10.46], [-3.64, 6.44, 10.44], [-3.65, 5.16, 12.26], [-5.47, 3.87, 12.26], [-1.82, 7.73, 14.09], [-3.65, 6.44, 14.09], [-3.65, 5.16, 15.91], [-5.47, 3.87, 15.91], [-1.82, 7.73, 17.73], [-3.65, 6.44, 17.73], [-3.68, 5.14, 19.51], [-1.84, 8.99, 19.57], [-1.85, 7.58, 21.28], [-3.73, 6.35, 21.37], [-3.89, 5.04, 23.18], [-2.03, 8.67, 23.19], [-5.47, 7.36, 7.24], [0.0, 1.21, 6.7], [0.0, 0.01, 8.57], [1.82, 3.87, 8.64], [-5.47, 7.73, 10.46], [0.0, 1.28, 10.44], [-7.29, 5.16, 12.26], [1.82, 3.87, 12.26], [1.82, 2.58, 14.09], [0.0, 1.29, 14.09], [0.0, 0.0, 15.91], [1.82, 3.87, 15.91], [-5.47, 7.73, 17.73], [0.0, 1.29, 17.73], [-3.64, 10.29, 19.52], [1.84, 3.88, 19.56], [1.81, 2.56, 21.3], [-0.03, 1.36, 21.31], [-0.19, 1.3, 23.48], [1.64, 3.62, 23.33], [-1.82, 2.21, 7.24], [0.0, 6.36, 6.7], [0.0, 5.17, 8.57], [-1.82, 3.87, 8.64], [-1.82, 2.57, 10.46], [0.0, 6.44, 10.44], [0.0, 5.16, 12.26], [-1.82, 3.87, 12.26], [-1.82, 2.58, 14.09], [0.0, 6.44, 14.09], [0.0, 5.16, 15.91], [-1.82, 3.87, 15.91], [-1.82, 2.58, 17.73], [0.0, 6.44, 17.73], [0.04, 5.17, 19.53], [-1.82, 3.94, 19.51], [-1.85, 2.66, 21.24], [0.08, 6.45, 21.37], [1.09, 6.08, 23.34], [-1.89, 3.9, 23.22], [-0.92, 3.59, 36.5], [-3.68, 3.56, 36.5], [-1.84, 6.15, 36.32], [0.89, 6.14, 36.32], [-0.93, 7.45, 34.21], [-0.03, 4.86, 34.21], [-1.84, 2.3, 34.25], [-2.76, 4.86, 34.25], [-0.94, 3.58, 31.98], [-3.67, 3.58, 31.98], [-1.85, 6.16, 31.98], [0.89, 6.16, 31.98], [-0.94, 7.44, 29.72], [-0.02, 4.87, 29.73], [-1.85, 2.29, 29.73], [-2.76, 4.87, 29.74], [-0.93, 3.58, 27.48], [-3.69, 3.56, 27.5], [-1.84, 6.18, 27.48], [0.87, 6.12, 27.46], [-0.9, 7.4, 25.16], [-0.12, 4.78, 25.12], [-1.84, 2.22, 25.24], [-2.81, 4.92, 25.42], [-4.57, 6.17, 36.5], [-0.03, 0.98, 36.5], [1.81, 3.58, 36.32], [-2.76, 8.72, 36.32], [2.71, 4.87, 34.21], [-3.67, 7.44, 34.21], [-5.49, 4.87, 34.25], [0.88, 2.28, 34.25], [-4.58, 6.16, 31.98], [-0.02, 1.0, 31.98], [1.8, 3.58, 31.98], [-2.76, 8.73, 31.98], [2.71, 4.86, 29.74], [-3.66, 7.46, 29.73], [-5.5, 4.86, 29.73], [0.89, 2.29, 29.74], [-4.56, 6.19, 27.5], [-0.05, 0.97, 27.53], [1.81, 3.59, 27.48], [-2.75, 8.73, 27.44], [2.71, 4.88, 25.25], [-3.65, 7.43, 25.05], [-5.48, 4.95, 25.27], [0.91, 2.26, 25.38]], "relaxed_positions_A": [[-1.82, 7.36, 7.24], [-3.64, 6.36, 6.7], [-3.64, 5.17, 8.57], [-5.47, 3.87, 8.64], [-1.82, 7.73, 10.46], [-3.64, 6.44, 10.44], [-3.65, 5.16, 12.26], [-5.47, 3.87, 12.26], [-1.82, 7.73, 14.09], [-3.65, 6.44, 14.09], [-3.65, 5.16, 15.91], [-5.47, 3.87, 15.91], [-1.82, 7.73, 17.73], [-3.65, 6.44, 17.73], [-3.68, 5.14, 19.54], [-1.84, 8.98, 19.57], [-1.83, 7.58, 21.33], [-3.72, 6.36, 21.38], [-3.91, 5.1, 23.24], [-2.04, 8.66, 23.21], [-5.47, 7.36, 7.24], [0.0, 1.21, 6.7], [0.0, 0.01, 8.57], [1.82, 3.87, 8.64], [-5.47, 7.73, 10.46], [0.0, 1.28, 10.44], [-7.29, 5.16, 12.26], [1.82, 3.87, 12.26], [1.82, 2.58, 14.09], [0.0, 1.29, 14.09], [0.0, 0.0, 15.91], [1.82, 3.87, 15.91], [-5.47, 7.73, 17.73], [0.0, 1.29, 17.73], [-3.64, 10.29, 19.55], [1.85, 3.88, 19.55], [1.81, 2.58, 21.32], [-0.02, 1.38, 21.31], [-0.2, 1.24, 23.49], [1.66, 3.63, 23.35], [-1.82, 2.21, 7.24], [0.0, 6.36, 6.7], [0.0, 5.17, 8.57], [-1.82, 3.87, 8.64], [-1.82, 2.57, 10.46], [0.0, 6.44, 10.44], [0.0, 5.16, 12.26], [-1.82, 3.87, 12.26], [-1.82, 2.58, 14.09], [0.0, 6.44, 14.09], [0.0, 5.16, 15.91], [-1.82, 3.87, 15.91], [-1.82, 2.58, 17.73], [0.0, 6.44, 17.73], [0.05, 5.17, 19.55], [-1.81, 3.94, 19.51], [-1.84, 2.66, 21.27], [0.09, 6.44, 21.37], [1.07, 6.01, 23.37], [-1.91, 3.89, 23.23], [-0.92, 3.59, 36.53], [-3.68, 3.56, 36.53], [-1.84, 6.15, 36.35], [0.88, 6.14, 36.34], [-0.94, 7.45, 34.24], [-0.03, 4.86, 34.24], [-1.84, 2.29, 34.28], [-2.76, 4.86, 34.28], [-0.94, 3.58, 32.01], [-3.67, 3.58, 32.01], [-1.85, 6.16, 32.01], [0.89, 6.16, 32.01], [-0.94, 7.43, 29.72], [-0.03, 4.87, 29.75], [-1.86, 2.28, 29.76], [-2.76, 4.86, 29.76], [-0.93, 3.55, 27.52], [-3.68, 3.56, 27.5], [-1.86, 6.17, 27.5], [0.87, 6.12, 27.49], [-0.91, 7.4, 25.17], [-0.14, 4.76, 25.18], [-1.85, 2.19, 25.27], [-2.82, 4.91, 25.45], [-4.57, 6.17, 36.53], [-0.03, 0.98, 36.53], [1.81, 3.58, 36.35], [-2.76, 8.72, 36.34], [2.71, 4.87, 34.24], [-3.67, 7.44, 34.24], [-5.49, 4.87, 34.28], [0.88, 2.28, 34.28], [-4.58, 6.16, 32.01], [-0.03, 1.0, 32.01], [1.8, 3.58, 32.01], [-2.76, 8.73, 32.01], [2.71, 4.86, 29.76], [-3.66, 7.45, 29.76], [-5.49, 4.86, 29.75], [0.89, 2.28, 29.76], [-4.57, 6.2, 27.52], [-0.05, 0.97, 27.57], [1.8, 3.59, 27.54], [-2.76, 8.74, 27.48], [2.69, 4.89, 25.28], [-3.68, 7.44, 25.07], [-5.5, 4.97, 25.3], [0.88, 2.23, 25.39]], "largest_force_eV_per_A": 0.02}, "notes_on_the_results": {"warnings": ["The joined cell has rearranged, moving an atom of Be in BeSe by 1.4 Å, and another search could end elsewhere.", "The crystals have begun to react or mix, and the values include that. These atoms have lost at least half of their shortest bonds to their own crystal, and are bonded to the other: 1 Be of BeSe (from Se to W)."]}, "run_times": ["structure search with the learned potential PET-MAD and D3 (108 atoms): 140 s on 16 vCPUs (AMD EPYC).", "r²SCAN+rVV10 potentials and edges of a bulk crystal in our DFT code (2 atoms): 5 s on 16 vCPUs (Intel Xeon).", "HSE06 band edges of a bulk crystal in our DFT code (2 atoms): 9 s on 16 vCPUs (AMD EPYC).", "r²SCAN+rVV10 relaxation of a slab in our DFT code, 3 runs (48 to 108 atoms): 53 to 358 s each on 16 vCPUs (Intel Xeon).", "r²SCAN+rVV10 single point of a slab in our DFT code, 3 runs (48 to 108 atoms): 65 to 277 s each on 16 vCPUs (AMD EPYC, Intel Xeon)."]}